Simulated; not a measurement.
{"formula": "Ba4YPd3O12", "space_group": "R-3m", "property": "orbital make-up of the electronic states", "method": {"name": "r²SCAN, with Löwdin's projections of the states", "program": "our DFT code", "known_error": "In our tests on 61 crystals, our DFT code and VASP agreed within 0.05 eV on a centre and 1 point on a share nine times in ten, but another choice of orbitals often changes a share by 10 to 60% of itself, and typically moves a centre by 0.1 eV, or by 0.3 for an early metal's d and 0.7 for a metal's p."}, "notes": ["Our DFT code projects the states on free atoms' orbitals, made orthogonal by Löwdin's method, and our own script averages over energy, so counts and shares are approximate.", "A shell's centre is the mean energy of the middle 80% of its filled states, over all its element's atoms, and its marks are the means around their 10% and 90% points. Its count includes its share of the bonds, so a formally empty shell has one too.", "What a shell has below the lowest energy that is counted, as in the 2s bands of N, O and F, is left out, so its count can be short.", "Energies are from the Fermi level, and states are counted down to −12 eV, or −17 for Ba 5p. A shell may have gaps between its marks, so its centre is a mean and needn't be a level. Weight in a distant band can pull a mark far out, and the centre too.", "Densities of states are of both spins, and are converged to about 5%, except beside narrow peaks and in dips. Those at the Fermi level are averaged over about 0.1 eV, so beside a steep edge they take in its tail.", "The rest of the states lies in shells that aren't named, such as most elements' outer s, or in no orbital, as between the atoms. Most metals' empty p shells aren't projected on, so their neighbours' counts and shares take in part of that weight.", "The empty d shell of Ba is projected on for the shares, and not for the counts.", "The d shells of Ba and Y are wide enough to take in part of the neighbours' states, so their weight in the filled states and at the Fermi level can be too high.", "These states are calculated without spin–orbit coupling, which would split Ba 5p.", "The remaining notes are on the crystal's structure and ground state.", "Without a U, r²SCAN can turn an insulating oxide or halide with moments into a metal.", "r²SCAN can give a metal moments that are too large, or that the real one lacks, and can choose the wrong order."], "caution": "The crystal's structure or ground state is in some doubt; see the notes after the results.", "values": {"filled_shells": {"Ba 5p": {"electrons_per_atom": 5.9, "centre_eV": -11.12, "lower_mark_eV": -11.4, "upper_mark_eV": -10.5}, "Y 4d": {"electrons_per_atom": 1.4, "centre_eV": -2.74, "lower_mark_eV": -6.7, "upper_mark_eV": -1.1}, "Pd 4d": {"electrons_per_atom": 7.8, "centre_eV": -4.0, "lower_mark_eV": -5.8, "upper_mark_eV": -0.5}, "O 2p": {"electrons_per_atom": 5.0, "centre_eV": -2.27, "lower_mark_eV": -5.2, "upper_mark_eV": -0.5}}, "states_at_the_fermi_level_per_eV_per_atom": 0.44, "mean_states_per_eV_per_atom_in_ranges_from_the_fermi_level": {"−1.5 to 0 eV": 1.03, "−0.3 to 0 eV": 0.88, "0 to 0.3 eV": 0.17, "0 to 1.5 eV": 0.033}, "shares_at_the_fermi_level_percent": {"O 2p": 65, "Pd 4d": 30, "Ba 5d": 3, "the rest": 2}, "states_at_the_fermi_level_per_eV_per_atom_of_its_element": {"Ba 5d": 0.07, "Y 4d": 0.021, "Pd 4d": 0.86, "O 2p": 0.47}}, "structure": {"cell": {"a": 5.845, "c": 29.934}, "sites": [["Ba", "6c", 0, 0, 0.1258], ["Ba", "6c", 0, 0, 0.2873], ["Y", "3a", 0, 0, 0], ["Pd", "3b", 0, 0, 0.5], ["Pd", "6c", 0, 0, 0.412], ["O", "18h", 0.1516, 0.8484, 0.4568], ["O", "18h", 0.1592, 0.8408, 0.624]], "relaxed_in": "r²SCAN", "starting_structure": "a guess, made by putting other elements into another crystal's structure, and relaxing or resizing it with learned potentials"}, "ground_state": {"method": "r²SCAN", "program": "our DFT code", "energy_above_hull_meV_per_atom": 6, "magnetic_order": "ferromagnetic"}, "notes_on_the_results": {"notes": ["Within 1.5 eV of the Fermi level the density of states, per eV and atom and averaged over about 0.1 eV, is highest (1.28) at −0.90 eV. It stays above half of that from −1.78 to −0.03 eV, which reaches beyond those 1.5 eV. Within 1.5 eV of the Fermi level it is lowest (0.000) at +1.20 eV.", "The remaining notes are on the crystal's structure and ground state.", "The ground state's Fermi level lies about 0.1 eV below a gap of about 2.0 eV, with 1 hole between them for every 20 atoms. A functional without exact exchange, or a high symmetry, can spread out a carrier that the real crystal traps."]}, "run_times": {"this_property": ["Our DFT code, r²SCAN single point with density of states, 2 runs (20 atoms, 7×7×7 k-mesh, 13×13×13 k-mesh for the density of states, spin-polarised): 93 s to 1.8 min each on 16 vCPUs (AMD EPYC).", "Of these, the runs added for the analysis of the shells (methods run: r²SCAN) used 25 vCPU-minutes.", "Of these, the runs added for the analysis of the Fermi level (methods run: r²SCAN) used 29 vCPU-minutes.", "A calculation may also rest on runs that weren't added for it."]}}